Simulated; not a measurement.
{"material": "Fm-3m LiI(100) on Pnma Ca₂Ge(100)", "family": "junctions of semiconductors and insulators", "design": {"substrate": "Ca2Ge", "film": "LiI", "fit": 1}, "method": "One abrupt interface between two stoichiometric slabs in vacuum, at 0 K, with the film strained to the substrate. Indices are on the axes of each space group's standard setting. Each crystal was relaxed beforehand in r²SCAN+rVV10 in VASP. The learned potential PET-MAD ranked its faces and endings, and with D3 chose the arrangement, and but for magnetic metals and some other magnets set the film's thinning and inner displacements and each slab's far face, which DFT holds as they are. r²SCAN+rVV10 in our DFT code (PAW, 480 eV, dipole correction) relaxed up to 6 Å on each side of the interface, and the same atoms of each slab alone, for up to three pairs of endings. The values are those of the pair with the highest work of separation less the cost of its two cuts, which is the potential's less what the bare slabs gain in DFT. Band edges are those of the unstrained bulk crystals in HSE06, plus any spin–orbit shift from r²SCAN in VASP, lined up by the atoms' potentials in each slab's middle, and followed to the interface along any field there.", "check_against_measurements": {"summary": "The valence offsets were compared with published measurements on 103 pairs, whatever face was measured, and the conduction offsets on 40, many of them derived from measured gaps. They were 0.91 and 0.93 eV off (root mean square). Half of the valence offsets were within 0.38 eV, but 19 missed by over 1 eV, and the worst by 3.9 eV. Sorted afterwards, those with a face that is said to be made neutral by a partly filled plane, or with a warning of a field, did no better than predicting no change, and those with a gap of over 6 eV were about 1.2 eV off. The work and the dipole are unchecked. About a fifth of the library was added after this comparison: most of its magnets, ordered alloys and semimetals, every crystal of over 24 atoms, and those with Pr, Nd or a noble gas.", "properties": {"valence offset": {"bar": "missed, with a mean error in a change of 0.92 eV, against a bar of 0.35 and 1.76 for predicting no change", "least_change_taken_as_resolved": "0.95 eV"}, "conduction offset": {"bar": "missed, with a mean error in a change of 0.70 eV, against a bar of 0.35 and 1.42 for predicting no change", "least_change_taken_as_resolved": "0.95 eV"}}}, "known_limit": "Our DFT code often warns that a k-mesh, which is shifted off Γ, lacks the crystal's symmetry. For 107 bulk crystals with that warning, the HSE06 gaps were within 0.1 eV of VASP's. Its effect on the slabs is untested.", "warnings": ["Nothing tests how far the two crystals would react in time, or whether this interface could be grown. Other faces, endings or oxygen contents can give very different values."], "caution": "Some of these results are doubtful; see the notes after them.", "substrate": {"formula": "Ca2Ge", "space_group": "Pnma", "lattice_lengths_A": [7.615, 4.823, 8.999], "face": "(100)", "cells_in_the_ending": 1, "outer_planes_before_relaxing": "Ca, Ca at 1.0 Å, Ge₂ at 1.8 Å, Ca at 2.5 Å (the cut goes through a plane of Ca₂, and leaves it partly filled, with Ca)", "on_the_relaxed_bare_face": "each element's outermost atom lies at a depth of 0.0 Å for Ca and 1.1 Å for Ge", "hse06_gap_eV": 0.69, "r2scan_rvv10_gap_without_spin_orbit_coupling_eV": 0.56, "spin_orbit_coupling_included": true, "bare_ionisation_energy_eV": 2.42, "bare_electron_affinity_eV": 1.73}, "film": {"formula": "LiI", "space_group": "Fm-3m", "lattice_lengths_A": [5.97, 5.97, 5.97], "face": "(100)", "cells_in_the_ending": 1, "outer_planes_before_relaxing": "LiI, LiI at 3.0 Å", "on_the_relaxed_bare_face": "each element's outermost atom lies at a depth of 0.0 Å for I and 0.3 Å for Li", "note": "The lattice lengths are the unstrained crystal's, and the bare levels the strained film's.", "hse06_gap_eV": 4.96, "r2scan_rvv10_gap_without_spin_orbit_coupling_eV": 4.96, "spin_orbit_coupling_included": true, "bare_ionisation_energy_eV": 6.11, "bare_electron_affinity_eV": 1.15}, "fit": "5 cells of LiI(100) on 2 of Ca₂Ge(100), with [031] along [001], in 86.8 Å² and 142 atoms; the film is strained by +2.2% and −4.7% in the plane and +1.2% along its normal", "values": {"valence_offset_eV": -3.09, "conduction_offset_eV": 1.17, "work_of_separation_J_per_m2": 0.56, "shortest_distance_across_A": 2.77, "interface_dipole_eV": 0.59, "alignment": "straddling (type I), with the lower conduction edge in Ca₂Ge and the higher valence edge in Ca₂Ge"}, "standard_errors": {}, "definitions": {"valence_offset_eV": "The film's valence edge less the substrate's.", "conduction_offset_eV": "The film's conduction edge less the substrate's.", "work_of_separation_J_per_m2": "The energy to part the interface into two relaxed slabs, with the film still strained.", "shortest_distance_across_A": "The shortest distance between an atom of the substrate and one of the film.", "interface_dipole_eV": "How far joining raises the film's levels against the substrate's, from where a common vacuum level puts them."}, "search": ["the learned potential PET-MAD, with D3's dispersion, relaxed 32 placings, and has a work of separation of 0.62 J/m² for this one", "Ca₂Ge ends, before relaxing and in one cell of its face, in Ca, Ca at 1.0 Å, Ge₂ at 1.8 Å, Ca at 2.5 Å (the cut goes through a plane of Ca₂, and leaves it partly filled, with Ca)", "LiI ends, before relaxing and in one cell of its face, in LiI, LiI at 3.0 Å"], "other_endings": [], "bonding": "shortest distance across 2.77 Å (Li–Ge, the film's atom first); contacts within 1.17 times their covalent radii and 0.7 Å of both atoms' shortest: Li–Ge 3.5 per nm² at 2.77–2.79 Å, Li–Ca 2.3 per nm² at 3.12–3.43 Å, I–Ca 4.6 per nm² at 3.15–3.33 Å", "structure": {"cell_A": [[0.0, 8.999, 0.0], [-9.646, 0.0, 0.0], [0.0, 0.0, 56.0]], "symbols": "Ca Ca Ge Ge Ca Ca Ca Ca Ge Ge Ca Ca Ca Ca Ge Ge Ca Ca Ca Ca Ge Ge Ca Ca Ca Ca Ge Ge Ca Ca Ca Ca Ge Ge Ca Ca Ca Ca Ge Ge Ca Ca Ca Ca Ge Ge Ca Ca Ca Ca Ge Ge Ca Ca Ca Ca Ge Ge Ca Ca Ca Ca Ge Ge Ca Ca Ca Ca Ge Ge Ca Ca Li I Li I Li I Li I Li I Li I Li I Li I Li I Li I Li I Li I Li I Li I Li I Li I Li I Li I Li I Li I Li I Li I Li I Li I Li I Li I Li I Li I Li I Li I Li I Li I Li I Li I Li I", "substrate_atoms": 72, "positions_from_the_learned_potential_A": [[-3.62, 7.31, 6.59], [-3.62, 3.65, 7.06], [-1.21, 5.56, 7.68], [-3.62, 0.96, 8.16], [-1.2, 8.48, 8.78], [-1.2, 2.9, 9.67], [-3.62, 6.12, 10.04], [-3.62, 0.69, 11.12], [-1.21, 8.07, 11.78], [-3.62, 3.57, 11.83], [-1.21, 5.19, 12.53], [-1.21, 1.6, 13.57], [-3.62, 7.39, 13.85], [-3.62, 3.81, 14.88], [-1.21, 5.43, 15.58], [-3.62, 0.93, 15.64], [-1.21, 8.31, 16.34], [-1.21, 2.89, 17.37], [-3.62, 6.1, 17.66], [-3.62, 0.69, 18.69], [-1.21, 8.07, 19.39], [-3.62, 3.57, 19.45], [-1.21, 5.19, 20.15], [-1.21, 1.6, 21.18], [-3.62, 7.39, 21.46], [-3.62, 3.81, 22.5], [-1.21, 5.43, 23.2], [-3.61, 0.93, 23.13], [-1.2, 8.31, 23.9], [-1.21, 2.92, 25.02], [-3.69, 6.1, 25.34], [-3.61, 0.55, 26.15], [-1.2, 8.07, 26.85], [-3.65, 3.47, 27.11], [-1.32, 5.35, 27.92], [-1.25, 1.66, 28.48], [-8.44, 7.31, 6.59], [-8.44, 3.65, 7.06], [-6.03, 5.56, 7.68], [-8.44, 0.96, 8.16], [-6.03, 8.48, 8.78], [-6.03, 2.9, 9.67], [-8.44, 6.12, 10.04], [-8.44, 0.69, 11.12], [-6.03, 8.07, 11.78], [-8.44, 3.57, 11.83], [-6.03, 5.19, 12.53], [-6.03, 1.6, 13.57], [-8.44, 7.39, 13.85], [-8.44, 3.81, 14.88], [-6.03, 5.43, 15.58], [-8.44, 0.93, 15.64], [-6.03, 8.31, 16.34], [-6.03, 2.89, 17.37], [-8.44, 6.1, 17.66], [-8.44, 0.69, 18.69], [-6.03, 8.07, 19.39], [-8.44, 3.57, 19.45], [-6.03, 5.19, 20.15], [-6.03, 1.6, 21.18], [-8.44, 7.39, 21.46], [-8.44, 3.81, 22.5], [-6.03, 5.43, 23.2], [-8.45, 0.96, 23.2], [-6.04, 8.33, 23.87], [-6.03, 2.93, 25.03], [-8.44, 6.13, 25.39], [-8.43, 0.56, 26.27], [-6.01, 8.08, 26.79], [-8.45, 3.5, 27.37], [-6.08, 5.45, 28.06], [-5.89, 1.75, 28.42], [-8.45, 3.93, 49.12], [-5.56, 3.03, 49.41], [-5.54, 3.04, 46.46], [-8.45, 3.94, 46.32], [-8.46, 3.94, 43.37], [-5.57, 3.04, 43.37], [-5.57, 3.04, 40.35], [-8.46, 3.94, 40.35], [-8.46, 3.94, 37.33], [-5.57, 3.04, 37.33], [-5.78, 3.09, 34.56], [-8.47, 3.95, 34.25], [-8.48, 3.83, 30.11], [-5.67, 3.06, 31.26], [-4.6, 5.73, 49.12], [-1.7, 4.83, 49.41], [-1.69, 4.84, 46.46], [-4.59, 5.74, 46.32], [-4.6, 5.74, 43.37], [-1.71, 4.84, 43.37], [-1.71, 4.84, 40.35], [-4.6, 5.74, 40.35], [-4.6, 5.74, 37.33], [-1.71, 4.84, 37.33], [-1.57, 4.82, 34.57], [-4.56, 5.74, 34.26], [-4.58, 5.89, 31.58], [-1.71, 4.82, 31.04], [-6.52, 0.33, 49.12], [-3.63, 8.43, 49.41], [-3.62, 8.44, 46.46], [-6.52, 0.34, 46.32], [-6.53, 0.34, 43.37], [-3.64, 8.44, 43.37], [-3.64, 8.44, 40.35], [-6.53, 0.34, 40.35], [-6.53, 0.34, 37.33], [-3.64, 8.44, 37.33], [-3.61, 8.44, 34.56], [-6.5, 0.29, 34.31], [-6.54, 0.11, 31.63], [-3.65, 8.6, 30.95], [-2.67, 2.13, 49.12], [-9.42, 1.23, 49.41], [-9.4, 1.24, 46.46], [-2.67, 2.14, 46.32], [-2.67, 2.14, 43.37], [-9.42, 1.24, 43.37], [-9.42, 1.24, 40.35], [-2.67, 2.14, 40.35], [-2.67, 2.14, 37.33], [-9.42, 1.24, 37.33], [-9.44, 1.29, 34.52], [-2.65, 2.14, 34.32], [-3.03, 2.29, 31.69], [-9.33, 1.18, 31.18], [-0.74, 7.53, 49.12], [-7.49, 6.63, 49.41], [-7.47, 6.64, 46.46], [-0.74, 7.54, 46.32], [-0.74, 7.54, 43.37], [-7.49, 6.64, 43.37], [-7.49, 6.64, 40.35], [-0.74, 7.54, 40.35], [-0.74, 7.54, 37.33], [-7.49, 6.64, 37.33], [-7.53, 6.59, 34.56], [-0.74, 7.54, 34.18], [-0.92, 7.63, 31.38], [-7.35, 6.54, 30.9]], "relaxed_positions_A": [[-3.62, 7.31, 6.59], [-3.62, 3.65, 7.06], [-1.21, 5.56, 7.68], [-3.62, 0.96, 8.16], [-1.2, 8.48, 8.78], [-1.2, 2.9, 9.67], [-3.62, 6.12, 10.04], [-3.62, 0.69, 11.12], [-1.21, 8.07, 11.78], [-3.62, 3.57, 11.83], [-1.21, 5.19, 12.53], [-1.21, 1.6, 13.57], [-3.62, 7.39, 13.85], [-3.62, 3.81, 14.88], [-1.21, 5.43, 15.58], [-3.62, 0.93, 15.64], [-1.21, 8.31, 16.34], [-1.21, 2.89, 17.37], [-3.62, 6.1, 17.66], [-3.62, 0.69, 18.69], [-1.21, 8.07, 19.39], [-3.62, 3.57, 19.45], [-1.21, 5.19, 20.15], [-1.21, 1.6, 21.18], [-3.62, 7.39, 21.46], [-3.62, 3.81, 22.5], [-1.21, 5.43, 23.2], [-3.63, 0.94, 23.28], [-1.21, 8.31, 23.94], [-1.33, 2.97, 25.04], [-3.65, 6.04, 25.31], [-3.63, 0.49, 26.35], [-1.09, 8.11, 26.95], [-3.68, 3.48, 27.18], [-1.44, 5.4, 28.08], [-1.19, 1.75, 28.56], [-8.44, 7.31, 6.59], [-8.44, 3.65, 7.06], [-6.03, 5.56, 7.68], [-8.44, 0.96, 8.16], [-6.03, 8.48, 8.78], [-6.03, 2.9, 9.67], [-8.44, 6.12, 10.04], [-8.44, 0.69, 11.12], [-6.03, 8.07, 11.78], [-8.44, 3.57, 11.83], [-6.03, 5.19, 12.53], [-6.03, 1.6, 13.57], [-8.44, 7.39, 13.85], [-8.44, 3.81, 14.88], [-6.03, 5.43, 15.58], [-8.44, 0.93, 15.64], [-6.03, 8.31, 16.34], [-6.03, 2.89, 17.37], [-8.44, 6.1, 17.66], [-8.44, 0.69, 18.69], [-6.03, 8.07, 19.39], [-8.44, 3.57, 19.45], [-6.03, 5.19, 20.15], [-6.03, 1.6, 21.18], [-8.44, 7.39, 21.46], [-8.44, 3.81, 22.5], [-6.03, 5.43, 23.2], [-8.45, 0.95, 23.15], [-6.06, 8.31, 23.94], [-5.95, 2.94, 25.0], [-8.5, 6.11, 25.44], [-8.47, 0.77, 26.11], [-6.19, 8.16, 26.96], [-8.5, 3.6, 27.41], [-6.01, 5.44, 28.06], [-6.03, 1.84, 28.46], [-8.45, 3.85, 49.14], [-5.56, 2.95, 49.43], [-5.54, 2.96, 46.48], [-8.45, 3.85, 46.34], [-8.46, 3.85, 43.39], [-5.56, 2.95, 43.39], [-5.56, 2.95, 40.37], [-8.46, 3.85, 40.37], [-8.46, 3.85, 37.35], [-5.56, 2.95, 37.35], [-5.72, 2.99, 34.42], [-8.47, 3.85, 34.36], [-8.53, 3.8, 30.17], [-5.63, 3.0, 31.37], [-4.59, 5.65, 49.14], [-1.7, 4.74, 49.43], [-1.68, 4.75, 46.48], [-4.59, 5.65, 46.34], [-4.6, 5.65, 43.39], [-1.7, 4.75, 43.39], [-1.7, 4.75, 40.37], [-4.6, 5.65, 40.37], [-4.6, 5.65, 37.35], [-1.7, 4.75, 37.35], [-1.58, 4.78, 34.38], [-4.59, 5.67, 34.32], [-4.4, 5.75, 31.55], [-1.72, 4.58, 31.16], [-6.52, 0.25, 49.14], [-3.63, 8.34, 49.43], [-3.61, 8.35, 46.48], [-6.52, 0.25, 46.34], [-6.53, 0.25, 43.39], [-3.63, 8.35, 43.39], [-3.63, 8.35, 40.37], [-6.53, 0.25, 40.37], [-6.53, 0.25, 37.35], [-3.63, 8.35, 37.35], [-3.5, 8.34, 34.11], [-6.52, 0.21, 34.36], [-6.45, 0.02, 31.61], [-3.67, 8.48, 31.1], [-2.66, 2.05, 49.14], [-9.41, 1.15, 49.43], [-9.4, 1.16, 46.48], [-2.66, 2.05, 46.34], [-2.67, 2.05, 43.39], [-9.42, 1.15, 43.39], [-9.42, 1.15, 40.37], [-2.67, 2.05, 40.37], [-2.67, 2.05, 37.35], [-9.42, 1.15, 37.35], [-9.41, 1.14, 34.23], [-2.66, 2.07, 34.39], [-3.03, 2.14, 31.71], [-9.2, 1.09, 31.17], [-0.73, 7.45, 49.14], [-7.49, 6.54, 49.43], [-7.47, 6.55, 46.48], [-0.73, 7.45, 46.34], [-0.74, 7.45, 43.39], [-7.49, 6.55, 43.39], [-7.49, 6.55, 40.37], [-0.74, 7.45, 40.37], [-0.74, 7.45, 37.35], [-7.49, 6.55, 37.35], [-7.63, 6.53, 34.38], [-0.73, 7.46, 34.3], [1.18, 7.79, 28.53], [-7.35, 6.43, 30.95]], "largest_force_eV_per_A": 0.026}, "notes_on_the_results": {"warnings": ["Ca₂Ge's bare levels, and so the dipole, are those of its partly filled plane, and may be far from a real surface's. So may the line-up, where the crystals hardly bond.", "The joined cell has rearranged, moving an atom of Li in LiI by 3.4 Å, and another search could end elsewhere.", "The crystals have begun to react or mix, and the values include that. These atoms have lost at least half of their shortest bonds to their own crystal, and are bonded to the other: 1 Li of LiI (from I to Ge)."]}, "run_times": ["structure search with the learned potential PET-MAD and D3 (142 atoms): 154 s on 16 vCPUs (AMD EPYC).", "r²SCAN+rVV10 potentials and edges of a bulk crystal in our DFT code, 2 runs (2 to 12 atoms): 4 to 6 s each on 16 vCPUs (AMD EPYC).", "HSE06 band edges of a bulk crystal in our DFT code, 2 runs (2 to 12 atoms): 6 to 10 s each on 16 vCPUs (AMD EPYC).", "r²SCAN+rVV10 relaxation of a slab in our DFT code, 3 runs (70 to 142 atoms): 39 to 1,191 s each on 16 vCPUs (AMD EPYC).", "r²SCAN+rVV10 single point of a slab in our DFT code, 3 runs (70 to 142 atoms): 44 to 207 s each on 16 vCPUs (AMD EPYC)."]}